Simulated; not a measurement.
{"formula": "Al2TeO6", "space_group": "P321", "property": "effective masses", "method": {"name": "r²SCAN without spin–orbit coupling or phonons, as the bare bands' conductivity masses, averaged over each edge's carriers at 300 K", "program": "The DFT code and BoltzTraP2 26.3.1", "known_error": "We have no test on bands as narrow as its holes', whose masses depend strongly on the functional, and whose real carriers often hop as small polarons, while in our tests the electrons' masses of 12 semiconductors were 8% off HSE06's."}, "notes": ["A carrier's mass is the harmonic mean over directions.", "The distance to the next band is the least at one k-point, among the states within 0.1 eV of the edge.", "The remaining notes are on the crystal's structure and ground state.", "The gap in r²SCAN is typically 20 to 30% too narrow, by our tests."], "caution": "Some of these results are doubtful; see the notes after them.", "values": {"electron_mass_mₑ": 0.48, "electron_masses_by_direction_mₑ": {"in the ab plane": 0.44, "along c": 0.59}, "electron_density_of_states_mass_mₑ": 0.47, "effective_density_of_conduction_states_at_300_K_per_cm3": 8.1e+18, "conduction_bottom_at": "Γ", "distance_to_the_next_conduction_band_eV": 0.87, "hole_mass_mₑ": 5.4, "hole_masses_by_direction_mₑ": {"in the ab plane": 9.5, "along c": 2.9}, "hole_density_of_states_mass_mₑ": 11, "effective_density_of_valence_states_at_300_K_per_cm3": 8.7e+20, "valence_top_at": "A", "distance_to_the_next_valence_band_eV": 0.0}, "structure": {"cell": {"a": 8.297, "c": 4.35}, "sites": [["Al", "3e", 0.3576, 0, 0], ["Al", "3f", 0.6928, 0, 0.5], ["Te", "1a", 0, 0, 0], ["Te", "2d", "1/3", "2/3", 0.4903], ["O", "6g", 0.1028, 0.2245, 0.2329], ["O", "6g", 0.1092, 0.5703, 0.2541], ["O", "6g", 0.2174, 0.4418, 0.7274]], "relaxed_in": "r²SCAN", "starting_structure": "a guess, made by putting other elements into another crystal's structure, and relaxing or resizing it with learned potentials"}, "ground_state": {"method": "r²SCAN", "program": "dft", "energy_above_hull_meV_per_atom": 66, "magnetic_order": "none"}, "notes_on_the_results": {"notes": ["Two bands meet at the valence top, to within 5 meV.", "HSE06 puts the valence top at Γ, so the holes' masses may differ from these.", "The remaining notes are on the crystal's structure and ground state.", "The crystal lies 66 meV per atom above another structure of this formula, one built by analogy with a form of Ga₂TeO₆, in space group P4_2/mnm."]}, "run_times": {"this_property": ["r²SCAN single point with band energies, 5 runs (27 atoms, 36 k-points): from 10 s (bands at 38 k-points) to 60 s (bands at 320 k-points) on 16 vCPUs (AMD EPYC), summing to 3.0 min.", "BoltzTraP2, band interpolation and Boltzmann transport (27 atoms, 8 bands, 436 irreducible k-points): 7 s on 4 vCPUs (AMD EPYC).", "Together these used 49 vCPU-minutes."]}}